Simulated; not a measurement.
{"property": "how strain changes a point defect's energies", "host": "polar orthorhombic HfO2", "formula": "HfO2", "defect": "Sc on a site of Hf paired with Sr on a site of Hf", "symbol": "Sc_Hf–Sr_Hf", "method": "Plane-wave PAW DFT, in a supercell of 144 sites with one k-point away from Γ, Gaussian smearing of 0.01 eV and no symmetry, at 0 K and without vibrations, dispersion or spin–orbit coupling. Each charge starts from its own lowest site, structure and spin, which a search of many sites, rebonded shapes and random moves had found in r²SCAN and HSE06, without strain and with an older build. HSE06 relaxed the atoms to 0.005 eV/Å without strain, and to 0.01 at each strain of the series. DD-r²SCAN and r²SCAN each moved the atoms again, without strain. Each method has its own lattice and elastic constants, and its cutoff's middle is 510 eV in HSE06, 570 eV in DD-r²SCAN and 570 eV in r²SCAN. DD-r²SCAN is a dielectric-dependent global hybrid on r²SCAN, whose 21.2% of exact exchange is the inverse of r²SCAN's optical permittivity. Each relaxed cell was searched for lower electronic states. A strained one starts from the unstrained structure and magnetic order, so another form may come lower under strain. Dipoles come from the stress less the perfect supercell's, averaged over the defect's own symmetry. Charged formation energies have Kumagai and Oba's correction, with r²SCAN's static permittivity and its slope in the strain. Their dipoles take the band edge's own slope, in place of the program's estimated offset.", "known_error": "Against measurements, and as a share of their mean size, HSE06 missed the volumes of 12 dopants in Si, Ge, GaAs and diamond by 20% on average, the pressure shifts of 16 levels in Si, Ge, GaAs and InP by 19%, and the traceless dipoles of 6 defects in Si and diamond by 26%, with every clear sign right. Most of those levels' shifts are largely the band's own. No other host was checked, and so no oxide or nitride.", "definitions": "Strain and stress are positive in tension. The conventional cell's a lies along x and its b in the plane of x and y, and tensors are listed as xx, yy, zz, yz, xz and xy. The elastic dipole is minus the formation energy's slope in the strain, with the atoms' chemical potentials fixed. The relaxation volume is that energy's slope in the pressure, where 1 Å³ is 6.24 meV/GPa. It's the crystal's change of volume at a fixed number of sites. An atom's listed neighbours are only its nearest, and may leave out bonds that are over about a tenth longer. A charged defect's values depend on where its electrons go, and have the Fermi level tied to the valence band's top unless they name the conduction band. Where a strain splits either edge, dipoles and slopes take its mean, while the series takes the highest valence state and the lowest conduction one. Under biaxial strain the crystal is a film on the named plane with a free face, and under uniaxial stress a bar along the named direction with free sides, both by linear elasticity. The values hold only for the printed form and its copies under the host's symmetry. Any form on an unlike site or along an unlike bond wasn't strained, though it can lie close in energy and have slopes of the other sign.", "notes": ["At the charge -3: In the search this pair lay above its separated parts at every Fermi level, so it isn't bound, and would last only while they can't move.", "By the search it can also take the charge 0, +1 and +2, at which it wasn't strained."], "host_crystal": {"space_group": "Pca2_1", "a_b_c_Å": {"HSE06": [5.245, 5.034, 5.061], "DD-r²SCAN": [5.226, 5.017, 5.043], "r²SCAN": [5.246, 5.03, 5.059]}, "volume_per_atom_Å3": {"HSE06": 11.14, "DD-r²SCAN": 11.02, "r²SCAN": 11.12}, "bulk_modulus_GPa": {"HSE06": 222, "DD-r²SCAN": 235, "r²SCAN": 223}, "elastic_constants_in_HSE06_GPa": {"C11": 384, "C12": 146, "C13": 108, "C22": 425, "C23": 134, "C33": 416, "C44": 100, "C55": 93, "C66": 137}, "band_gap_eV": {"HSE06": 6.09, "DD-r²SCAN": 6.9, "r²SCAN": 4.94}, "gap_under_pressure_meV_per_GPa": {"HSE06": 8.8, "DD-r²SCAN": 11.3, "r²SCAN": 11.1}, "dipole_to_add_per_unit_charge_for_the_conduction_band_in_HSE06_eV": [-0.1, 2.9, 3.4, 0.0, 0.0, 0.0]}, "states": [{"charge": -1, "net_spin_μB": 0, "structure_in_HSE06": {"point_group_within_0.1_Å": "1", "in_words": "One Sc has 4 O at 1.99 to 2.10 Å and 3 O at 2.30 to 2.48 Å, and lies 0.45 Å from a site of Hf, which in the perfect crystal has 7 neighbours at a mean 2.15 Å. One Sr has 7 O at 2.32 to 2.59 Å, and lies 0.31 Å from a site of Hf, which in the perfect crystal has 7 neighbours at a mean 2.15 Å. The host's other largest moves are O by 0.87 Å and O by 0.32 Å.", "nearest_atoms_Å": ["Sc -1.39 -1.15 0.13", "Sr 1.39 1.15 -0.13", "O -2.54 -2.35 1.22", "O -1.88 0.49 -0.88", "O -0.42 -0.20 1.68", "O 0.42 -1.11 -0.95", "O -2.67 -2.30 -1.39", "O 0.04 2.49 1.20", "O 3.39 0.26 -1.02", "O 2.18 0.32 1.98", "O 0.13 -2.71 1.18", "O -0.12 2.49 -1.50", "O 0.11 -2.48 -1.33", "O 2.82 2.78 1.19", "O 2.74 2.84 -1.48"]}, "Bader_charges_and_volumes_in_HSE06": "Sc +2.16 e and 8.2 Å³; Sr +1.61 e and 14.7 Å³; the perfect host's Hf +2.78 e and 9.7 Å³; the perfect host's O -1.39 e and 11.9 Å³", "elastic_dipole_eV": {"HSE06": [15.9, 17.6, 24.9, -1.1, 0.3, -2.7], "DD-r²SCAN": [17.0, 17.8, 25.1, -1.1, -0.2, -2.8], "r²SCAN": [16.4, 17.1, 24.5, -0.9, 0.0, -2.8]}, "relaxation_volume_Å3": {"HSE06": 14.1, "DD-r²SCAN": 13.7, "r²SCAN": 14.0}, "relaxation_volume_with_the_Fermi_level_at_the_conduction_band_Å3": {"HSE06": 12.7, "DD-r²SCAN": 11.9, "r²SCAN": 12.2}, "slopes_of_the_formation_energy": {"meV_per_%_of_biaxial_strain": {"(0 0 1)": {"HSE06": -190, "DD-r²SCAN": -197, "r²SCAN": -188}}, "meV_per_%_of_strain_under_uniaxial_stress": {"[1 0 0]": {"HSE06": -66, "DD-r²SCAN": -72, "r²SCAN": -70}}}}, {"charge": -3, "net_spin_μB": 0, "structure_in_HSE06": {"point_group_within_0.1_Å": "1", "in_words": "One Sr has 7 O at 2.25 to 2.45 Å, and lies on a site of Hf, which in the perfect crystal has 7 neighbours at a mean 2.15 Å. One Sc has 7 O at 2.06 to 2.37 Å, and lies on a site of Hf, which in the perfect crystal has 7 neighbours at a mean 2.15 Å. The host's other largest moves are O by 0.34 Å.", "nearest_atoms_Å": ["Sc 1.45 -0.03 -1.26", "Sr -1.45 0.03 1.26", "O 0.17 -1.17 -0.12", "O 0.55 1.66 -2.07", "O 3.20 0.98 -2.03", "O 1.98 0.97 0.58", "O 2.51 -1.43 -2.56", "O -0.57 1.91 0.42", "O 2.73 -1.40 0.00", "O 0.02 -1.14 2.61", "O -0.19 -1.06 -2.61", "O -3.42 1.06 0.39", "O -2.11 0.99 3.39", "O -2.83 -1.48 2.61", "O -2.74 -1.54 -0.12"]}, "Bader_charges_and_volumes_in_HSE06": "Sr +1.59 e and 13.8 Å³; Sc +2.18 e and 8.3 Å³", "elastic_dipole_eV": {"HSE06": [15.3, 29.2, 26.1, -2.5, -0.6, 1.0], "DD-r²SCAN": [16.9, 30.6, 27.1, -2.6, -0.7, 1.0], "r²SCAN": [15.9, 29.1, 26.4, -2.5, -0.7, 1.0]}, "relaxation_volume_Å3": {"HSE06": 16.6, "DD-r²SCAN": 16.7, "r²SCAN": 16.8}, "relaxation_volume_with_the_Fermi_level_at_the_conduction_band_Å3": {"HSE06": 12.4, "DD-r²SCAN": 11.3, "r²SCAN": 11.5}, "slopes_of_the_formation_energy": {"meV_per_%_of_biaxial_strain": {"(0 0 1)": {"HSE06": -292, "DD-r²SCAN": -312, "r²SCAN": -292}}, "meV_per_%_of_strain_under_uniaxial_stress": {"[1 0 0]": {"HSE06": -24, "DD-r²SCAN": -28, "r²SCAN": -25}}}}], "levels": [{"transition": "(-1/-3)", "notes": ["These charges' lowest forms are different centres, on unlike sites, along unlike axes or with their parts exchanged. So this level and its shifts hold only if the defect can move from one to the other."], "above_the_valence_band_eV": {"HSE06": 1.63, "DD-r²SCAN": 1.96, "r²SCAN": 0.79}, "growth_of_its_distance_from_the_valence_band_meV_per_GPa": {"HSE06": 8, "DD-r²SCAN": 9, "r²SCAN": 9}, "growth_of_its_distance_from_the_conduction_band_meV_per_GPa": {"HSE06": 1, "DD-r²SCAN": 2, "r²SCAN": 2}}], "agreement_of_the_methods": "Each of the defect's volumes and slopes has 3 methods. Of the 9 that aren't close to zero, they agree on every sign, and their range is a median 6% of the largest size. They agree on the order of the charges' volumes.", "series_in_HSE06": {"hydrostatic_pressure": {"volume_change_%": [-1.5, 0.0, 1.5], "pressure_GPa": [3.48, 0.0, -3.15], "band_gap_eV": [6.121, 6.085, 6.062], "charge_-1": {"change_in_formation_energy_meV": [294, 0, -292], "mean_distance_from_Sc_to_its_4_nearest_O_Å": [2.029, 2.033, 2.037], "mean_distance_from_Sr_to_its_7_nearest_O_Å": [2.439, 2.459, 2.481]}, "charge_-3": {"change_in_formation_energy_meV": [353, 0, -337], "mean_distance_from_Sr_to_its_7_nearest_O_Å": [2.373, 2.388, 2.403], "mean_distance_from_Sc_to_its_6_nearest_O_Å": [2.144, 2.152, 2.159]}, "(-1/-3)_between_different_centres_above_the_valence_band_eV": [1.661, 1.631, 1.609]}, "biaxial_strain_on_(0 0 1)": {"strain_%": [-2.0, -1.0, 0.0, 1.0, 2.0], "stress_GPa": [-10.51, -5.04, 0.0, 4.52, 8.34], "volume_change_per_unit_strain": 1.42, "band_gap_eV": [6.093, 6.098, 6.085, 6.081, 6.102], "rise_of_the_valence_top_beyond_its_mean_slope_meV": [17, -2, 0, -3, -18], "charge_-1": {"change_in_formation_energy_meV": [325, 184, 0, -193, -380], "mean_distance_from_Sc_to_its_4_nearest_O_Å": [2.022, 2.028, 2.033, 2.036, 2.037], "mean_distance_from_Sr_to_its_7_nearest_O_Å": [2.427, 2.442, 2.459, 2.479, 2.507]}, "charge_-3": {"change_in_formation_energy_meV": [503, 293, 0, -294, -562], "mean_distance_from_Sr_to_its_7_nearest_O_Å": [2.362, 2.374, 2.388, 2.402, 2.417], "mean_distance_from_Sc_to_its_6_nearest_O_Å": [2.139, 2.146, 2.152, 2.157, 2.159]}, "(-1/-3)_between_different_centres_above_the_valence_band_eV": [1.72, 1.686, 1.631, 1.581, 1.54]}, "uniaxial_stress_along_[1 0 0]": {"strain_%": [-1.0, 0.0, 1.0], "stress_GPa": [-3.36, 0.0, 3.11], "volume_change_per_unit_strain": 0.54, "band_gap_eV": [6.071, 6.085, 6.102], "charge_-1": {"change_in_formation_energy_meV": [64, 0, -68], "mean_distance_from_Sc_to_its_4_nearest_O_Å": [2.03, 2.033, 2.036], "mean_distance_from_Sr_to_its_7_nearest_O_Å": [2.46, 2.459, 2.459]}, "charge_-3": {"change_in_formation_energy_meV": [21, 0, -25], "mean_distance_from_Sr_to_its_7_nearest_O_Å": [2.383, 2.388, 2.393], "mean_distance_from_Sc_to_its_6_nearest_O_Å": [2.152, 2.152, 2.151]}, "(-1/-3)_between_different_centres_above_the_valence_band_eV": [1.61, 1.631, 1.652]}}, "run_times": ["HSE06 relaxation and search for lower states of the perfect supercell, in the DFT code (144 atoms): 43 s on one H200.", "HSE06 relaxation and search for lower states, in the DFT code, 2 runs (144 atoms): 41 to 46 s each on one H100.", "HSE06 relaxations and searches for lower states under strain of the perfect supercell, in the DFT code, 3 runs (144 atoms): 71 to 142 s each on one H200.", "HSE06 relaxations and searches for lower states under strain, in the DFT code, 2 runs (144 atoms): 292 to 317 s each on one H100.", "DD-r²SCAN relaxation and search for lower states of the perfect supercell, in the DFT code (144 atoms): 57 s on one H100.", "DD-r²SCAN relaxation and search for lower states, in the DFT code, 2 runs (144 atoms): 58 to 60 s each on one H100.", "r²SCAN relaxation and search for lower states of the perfect supercell, in the DFT code (144 atoms): 171 s on 16 vCPUs (AMD EPYC).", "r²SCAN relaxation and search for lower states, in the DFT code, 2 runs (144 atoms): 273 to 385 s each on 16 vCPUs (AMD EPYC 9755, Intel Xeon Platinum 8488C)."]}